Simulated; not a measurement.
{"reaction": "HfI4 + SiH2 → Hf(SiH2I)I3", "what": "Insertion in the gas: SiH2 inserts into the Hf–I bond.", "about": "One reaction of two uncharged molecules in the gas. The first is a precursor for atomic layer or chemical vapour deposition, a fragment of one or the product of its earlier exchanges, and the other a co-reactant, etchant, by-product or radical that it may meet. Such reactions run where doses overlap, and are only analogues of those on a surface. The reaction was listed by rule, so the same pair may react faster in another way, and its molecules may never have been made. Each is taken as a monomer, though some, such as BH3 and many of Al's, dimerise. Formulas show which atoms are joined, and no multiple bonds.", "method": {"program": "PySCF 2.15.1, in Gaussian basis sets with density fitting. Elements beyond Kr have scalar-relativistic core potentials, and lighter ones no relativity.", "search": "The learned potential OrbMol-v2 searched each molecule's shapes, conformers and spins. It sought the path from random guesses with the bonds half made, and by drawing the free molecules together, and followed each saddle down on both sides. Isomers of one complex are taken to interconvert freely.", "structures": "The lowest few forms of each molecule and the lowest path's saddles were relaxed in ωB97X-D3(BJ), in def2-TZVP with def2-SVP on C and H. So were that path's intermediates, and the reactants' complex and the deepest one where the potential binds them by over 34 kJ/mol, in one whole spin. That functional also gave the harmonic vibrations (by finite differences), the dipoles, the Mayer bond orders and the Hirshfeld charges, whose free atoms are spherical, spin-restricted Hartree–Fock ones.", "energies": "Single points on those structures in def2-TZVPD, with no counterpoise correction. ωB97M-V is the main method, and each molecule has the spin that is lowest in it. Open shells are unrestricted, and so is a singlet saddle, pair's complex or molecule with a partly filled d shell, where ωB97X-D3(BJ) finds that lower. Those states were tested for stability only in that functional, from which the others start. The d⁰ molecules of Cr, Ru and Os were tested too, unless a doubt says otherwise, but are taken as open shells only where all four functionals prefer that by 8 kJ/mol or more, since exact exchange favours it. Other singlet molecules are restricted and untested. r²SCAN has no exact exchange, and usually puts barriers too low. Spin–orbit coupling is left out, but for the levels of free O, OH and halogen atoms, which are from separate first-order PBE0 runs in our DFT code.", "CCSD(T)": "On restricted Hartree–Fock orbitals with a frozen core, in def2-TZVPP, plus MP2's change on going to def2-QZVPP. It isn't extrapolated to a complete basis. Transition metals' outer s and p shells, and the d shells of Ga to Br and In to I, are correlated in these valence bases with no counterpoise correction, which overbinds their saddles and complexes (by up to 26 kJ/mol, or 39%, in a few tests in MP2).", "thermal_terms": "Ideal gases at 1 bar, of rigid rotors with unscaled harmonic vibrations, each in one conformer. The entropy of modes under about 100 cm⁻¹ is damped by Grimme's formula. All the methods share these terms.", "rates": "Transition-state theory from the free reactants over each saddle, with Eckart's tunnelling. That is in series with their meeting, as hard spheres 5 Å across, and with the products' parting, by detailed balance with such a meeting (or for a single product, with its falling apart at kT/h). They're forward rates, in the limit of high pressure, with any complex in a steady state. An error of 10 kJ/mol changes one eightfold at 300 °C. The shared entropies' error can be tenfold too, and isn't in the spread."}, "known_errors": ["Against measurements on small molecules, ωB97M-V missed three of our five marks. Its reaction enthalpies are off by 7 kJ/mol on average (8%) in 27 cases with no transition metal, which passed, and by 20 (24%) in 14 with one, which missed. Its 16 rates of abstraction are off threefold on average, which passed. Its 12 other rates are off twentyfold, and their changes between like cases by 106%, which missed. The worst are its only two of transition metals: Ti(NMe2)4 with NH3 is ten million times too slow, for no known reason, and Fe(CO)4 with H2, which changes spin, 20,000 times too fast. Its 20 activation energies are off by 7 kJ/mol (42%), which missed. In that order CCSD(T), which lacks that Ti case, is off by 6%, 16%, elevenfold, eightfold and 21%. Four more cases have no calculated rate. Nearly all the rates are of silanes and germanes, and none is of Mo, W, Ru, Rh or Ir, nor of an exchange between centres, a silylation, an addition to an oxo or a transfer of O.", "In 47 random cases with a rate, most of them small, a separate search from other random starts gave one over ten times higher in 1 (2%), by 300,000 times, and over ten times lower in 2.", "DFT refines only the potential's lowest saddle for a stage, unless that fails. "], "molecules": {"HfI4": {"spin": "singlet", "reacting_bonds": ["Hf–I 2.64 Å, order 1.26"], "charges_e": ["Hf +0.39"], "dipole_D": 0.0, "symmetry_number": 12}, "SiH2": {"spin": "singlet", "dipole_D": 0.27, "symmetry_number": 2}, "Hf(SiH2I)I3": {"spin": "singlet", "reacting_bonds": ["Hf–Si 2.65 Å, order 0.84", "Si–I 2.53 Å, order 0.88"], "charges_e": ["Hf +0.32", "Si +0.14"], "dipole_D": 2.58, "symmetry_number": 1}}, "the_parted_bond_in_the_product": "Hf–I 2.91 Å, order 0.55", "reaction_enthalpy_at_298_K_kJ_mol": {"ωB97M-V": -140.8, "PW6B95-D3(BJ)": -157.8, "PBE0-D3(BJ)": -166.9, "r²SCAN-D4": -160.4, "CCSD(T)": -142.5, "range": "26.1 kJ/mol, 17% of their mean size", "signs": "agree"}, "of_which_zero_point_kJ_mol": 14.0, "reaction_entropy_at_298_K_J_mol_K": -140.5, "ωB97M-V_reaction_free_energy_at_1_bar_kJ_mol": {"100 °C": -88.0, "200 °C": -73.5, "300 °C": -59.1, "400 °C": -44.9}, "paths": [{"whole_spin": "singlet", "tries": 64, "path": "The lowest found. A lower one may exist.", "stages": [{"no_barrier": "On the potential the free reactants can fall together into the product with no barrier. ωB97X-D3(BJ) single points at 25 places on that approach, from +4 to -191 kJ/mol over those molecules in their lowest spins, show none over 4 kJ/mol, though one between two of them wouldn't show, and that functional and basis tend to bind more than ωB97M-V does."}]}], "rates": {"no_saddle": "The methods enter only by the reaction's free energy, so their agreement says nothing of the rate's error.", "°C": [100, 200, 300, 400], "log10_rate_constant_cm3_per_molecule_and_s": {"hard spheres": [-9.4, -9.3, -9.3, -9.3]}, "ωB97M-V_log10_chance_per_collision": [0.0, 0.0, 0.0, 0.0], "ωB97M-V_limited_at_300_°C_by": "the reactants' meeting, so this is only a ceiling, and the need to line up can make the real rate far lower"}, "doubts": ["A single product has to lose its energy in collisions, so at a reactor's low pressure the rate can be far lower, or the product may fall apart in another way."], "notes_on_the_results": {"doubts": ["In the product the parted bond is only 0.27 Å longer than it was, so some of it remains, as a bridge or as in a σ complex."]}, "run_times": ["search over shapes, conformers and spins, with the learned potential OrbMol-v2, 3 runs (3 to 8 atoms): 13 to 23 s each on 4 vCPUs (AMD EPYC, Intel Xeon).", "ωB97X-D3(BJ) relaxations and vibrations, and single points in four functionals, in PySCF, 2 runs (5 to 8 atoms): 308 to 1,530 s each on 8 vCPUs (AMD EPYC).", "ωB97X-D3(BJ) relaxations and vibrations, and single points in four functionals, in PySCF (3 atoms): 13 s on 4 vCPUs (AMD EPYC).", "search for a reaction's path, with the learned potential OrbMol-v2 (8 atoms): 123 s on 16 vCPUs (AMD EPYC).", "ωB97X-D3(BJ) single points along a path, in PySCF (8 atoms): 407 s on 8 vCPUs (Intel Xeon).", "CCSD(T) in a triple-zeta basis, and MP2 in that and a quadruple-zeta one, in PySCF (5 atoms): 1,367 s on 16 vCPUs (AMD EPYC).", "CCSD(T) in a triple-zeta basis, and MP2 in that and a quadruple-zeta one, in PySCF (3 atoms): 7 s on 4 vCPUs (AMD EPYC).", "CCSD(T) in a triple-zeta basis, and MP2 in that and a quadruple-zeta one, in PySCF (8 atoms): 3,175 s on 32 vCPUs (AMD EPYC)."]}